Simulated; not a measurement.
{"title": "Diffusion of Ga through NbB₂, as an interstitial", "series": ["Ga in conducting borides, oxides and phosphides, between the sites", "Guests in NbB₂, between the sites"], "method": "Plane-wave PAW DFT in our DFT code, in a neutral periodic cell of the ideal crystal, of fixed size, at 0 K, with no zero-point energy or spin–orbit coupling. The learned potentials PET-MAD-S 1.6 and PET-OMat-S 1.0 proposed starting structures, and give none of the values. r²SCAN relaxed them with quicker settings: a 2×2×2 k-mesh, a smearing of 0.2 eV, coarser grids, larger cores for a host's late metals, and plane waves that fade out around 390 eV. r²SCAN's energies are single points at those structures, on a 6×6×5 mesh (interpolated from a coarser one) with that cutoff at 390 eV and a search for lower electronic and magnetic states, and are extrapolated from a smearing of 0.1 eV to none. PBEsol, RPBE and optB86b-vdW gave single points on the coarse mesh, with spin only where r²SCAN has moments and with those structures stretched to each one's own lattice, and take r²SCAN's correction for the mesh.", "search": "As the barrier was high, each potential led a search of its own. In the one that is kept, the potential found 16 forms and tried 102 paths between them. Over both, r²SCAN made 80 relaxations, screened the saddles that could matter by single points, and made 63 climbing-image elastic bands, from bent starts. No saddle's vibrations were calculated. The search lets the guest push out a host atom that stays near, but adds no other defect to the ideal crystal. This is diffusion through the perfect lattice, while in a real film grain boundaries are often much faster.", "definitions": "The migration barrier is the highest saddle of the lowest path found on which the guest can travel without end, over the defect's lowest form. The highest saddle over the guest's own element is the solution energy plus the barrier. The guest comes from orthorhombic (α) Ga. A relaxation volume is by how much the defect would swell the crystal at a fixed shape (which the bulk modulus also assumes), and directions are on the conventional cell's three axes.", "known_errors": "Interstitials' barriers in compounds haven't been checked against measurements. In tests, a final mesh 1.6 times as dense moved 9 barriers by 0.01 eV on average (0.4% of their size, and 0.03 eV at most), and 21 vacancies' formation energies by 0.03 eV on average (1.4% of their size, and 0.13 eV at most). Cells of twice the size moved 14 barriers by 0.09 eV on average (3.0% of their size, and 0.39 eV at most), and 12 vacancies' formation energies by 0.07 eV on average (2.3% of their size, and 0.29 eV at most). VASP in our DFT code's place moved 7 barriers by 0.01 eV on average (0.3% of their size, and 0.02 eV at most), and 4 vacancies' formation energies by 0.01 eV on average (0.3% of their size, and 0.02 eV at most). The search can miss a lower path or form. Of 53 routes that a test searched again, twice as hard and with other potentials, 4 ended with a saddle or a resting form over 0.1 eV lower, and 2 with one that much higher, by up to 23% of the barrier. ", "host": {"name": "NbB₂", "structure": "AlB₂ type", "space_group": "P6/mmm (191)", "r²SCAN lattice constants, Å": [3.102, 3.102, 3.324], "r²SCAN bulk modulus, GPa": 297, "supercell": "192 sites, at least 12.41 Å from their images", "formation energy, eV per atom": {"r²SCAN": -0.75, "PBEsol": -0.79, "RPBE": -0.71, "optB86b-vdW": -0.74}, "r²SCAN mean Bader charges, e": {"Nb": 1.42, "B": -0.71}}, "values": {"migration barrier, eV": {"r²SCAN": 3.93, "PBEsol": 3.73, "RPBE": 3.75, "optB86b-vdW": 3.71}, "solution energy, eV": {"r²SCAN": 8.21, "PBEsol": 8.35, "RPBE": 8.17, "optB86b-vdW": 8.16}, "highest saddle over the guest's own element, eV": {"r²SCAN": 12.14, "PBEsol": 12.08, "RPBE": 11.92, "optB86b-vdW": 11.87}, "directions": "That barrier is for travel in all three dimensions.", "with the guest never resting on a host atom's site": {"lowest such form over the lowest of all, eV": {"r²SCAN": 3.61, "PBEsol": 3.45, "RPBE": 3.48, "optB86b-vdW": 3.45}, "migration barrier from that form, eV": {"r²SCAN": 0.32, "PBEsol": 0.27, "RPBE": 0.27, "optB86b-vdW": 0.26}}, "agreement": "r²SCAN, PBEsol, RPBE and optB86b-vdW put the migration barrier from 3.71 to 3.93 eV, a spread of 6% of r²SCAN's value."}, "rates": {"about": "Each is log₁₀ of a rate in s⁻¹, as ν exp(−E/kT) with that functional's energy. ν is 4.6 THz, the frequency in a sine-shaped well of the limiting hop's r²SCAN height, length and mass. That leaves out the entropy and the number of equivalent hops, which can add two or more decades, and an error of 0.1 eV is 0.75 decades at 400 °C.", "one interstitial's passages over the highest saddle": {"100 °C": {"r²SCAN": -40.4, "PBEsol": -37.7, "RPBE": -38.0, "optB86b-vdW": -37.4}, "400 °C": {"r²SCAN": -16.8, "PBEsol": -15.2, "RPBE": -15.4, "optB86b-vdW": -15.1}, "800 °C": {"r²SCAN": -5.8, "PBEsol": -4.8, "RPBE": -4.9, "optB86b-vdW": -4.8}}}, "the lowest form, in r²SCAN": {"form": "The guest is on a site of B, 0.05 Å from its centre. Empty or shared site: B (1.7 Å from the guest). An atom of B (2.0 Å from the guest) lies off the sites, 1.56 Å from an atom of B. An atom of B (2.0 Å from the guest) lies off the sites, 1.56 Å from an atom of B.", "guest's nearest atoms' distances, Å": {"B": [1.99, 1.99, 2.04, 2.04]}, "guest's moment, μB": 0.0, "relaxation volume, Å³": 21.3, "atoms around the guest (x y z from it, Å)": "B 1.70 1.03 0.00; B -1.70 1.03 0.00; B 0.00 -1.88 0.78; B 0.00 -1.88 -0.78; Nb 0.00 1.93 -1.74; Nb 0.00 1.93 1.74; Nb 1.64 -0.84 -1.89; Nb -1.64 -0.84 -1.89; Nb -1.64 -0.84 1.89; Nb 1.64 -0.84 1.89; B -1.44 -2.59 0.00; B 1.44 -2.59 0.00; B 3.12 0.05 0.00; B -3.12 0.05 0.00; B 1.57 2.76 0.00; B -1.57 2.76 0.00; B 0.00 0.07 -3.37; B 0.00 0.07 3.37"}, "the highest saddle, in r²SCAN": {"on a hop in which": "the guest moves 1.03 Å", "guest's nearest atoms' distances, Å": {"B": [1.94, 2.05, 2.06, 2.26], "Nb": [2.21, 2.22, 2.48]}, "guest's Bader charge, e": 0.17, "guest's Bader volume, Å³": 9.9, "guest's moment, μB": 0.0, "relaxation volume, Å³": 22.6, "atoms around the guest (x y z from it, Å)": "B -0.50 -0.30 -1.85; B -0.49 -0.29 1.96; B 1.08 0.61 -1.65; Nb -0.66 2.09 0.33; Nb 1.45 -1.65 0.32; B 1.07 0.61 1.89; Nb -2.13 -1.25 0.24; B -2.02 0.64 -1.51; B -0.44 -2.09 -1.52; B -2.05 0.66 1.91; B -0.44 -2.13 1.91; Nb 2.55 1.46 0.16; B 1.04 2.42 -1.51; B 2.62 -0.32 -1.51; B 2.64 -0.31 1.91; B 1.06 2.44 1.91"}, "path": {"about": "Energies here are r²SCAN's with the quicker settings, over form A, which is the lowest with the final ones. These hops can be repeated without end, and each round advances the guest by 3.32 Å along [0 0 1] on average.", "forms": {"A": {"energy, eV": 0.0, "form": "The guest is on a site of B, 0.05 Å from its centre. Empty or shared site: B (1.7 Å from the guest). An atom of B (2.0 Å from the guest) lies off the sites, 1.56 Å from an atom of B. An atom of B (2.0 Å from the guest) lies off the sites, 1.56 Å from an atom of B."}, "B": {"energy, eV": 0.52, "form": "The guest is on a site of B, 0.11 Å from its centre. An atom of B (2.1 Å from the guest) lies off the sites, 1.64 Å from an atom of B."}, "C": {"energy, eV": 0.6, "form": "The guest is on a site of B, 0.11 Å from its centre. An atom of B (2.1 Å from the guest) lies off the sites, 1.57 Å from an atom of B."}, "D": {"energy, eV": 3.6, "form": "The guest lies off the sites, 1.15 Å from the nearest. Empty or shared site: B (1.1 Å from the guest). An atom of B lies off the sites, 1.85 Å from the guest."}}, "hops": [{"from": "A", "to": "B", "in which": "an atom of B moves 0.75 Å and an atom of B moves 0.67 Å", "top, eV": 0.62}, {"from": "B", "to": "C", "in which": "an atom of B moves 1.68 Å", "top, eV": 1.07}, {"from": "C", "to": "D", "in which": "an atom of B moves 1.55 Å and the guest moves 1.25 Å", "top, eV": 3.75}, {"from": "D", "to": "D", "in which": "the guest moves 1.03 Å", "top, eV": 3.92}, {"from": "D", "to": "C", "in which": "an atom of B moves 1.55 Å and the guest moves 1.25 Å", "top, eV": 3.75}, {"from": "C", "to": "B", "in which": "an atom of B moves 1.68 Å", "top, eV": 1.07}, {"from": "B", "to": "A", "in which": "an atom of B moves 0.75 Å and an atom of B moves 0.67 Å", "top, eV": 0.62}]}, "notes_on_the_results": {"doubts": ["In r²SCAN this ideal crystal would gain by forming vacancies at any chemical potentials, so a real one probably differs from it, and nothing is given for an equilibrium."]}, "run_times": ["r²SCAN relaxation of the perfect supercell, in our DFT code (192 atoms): 84 s on 16 vCPUs (AMD EPYC).", "r²SCAN single points at the full cutoff, on the fine mesh with a search for lower electronic states, and on the coarse mesh, in our DFT code (192 atoms): 821 s on 16 vCPUs (AMD EPYC).", "single points in PBEsol, RPBE, optB86b-vdW, in our DFT code (192 atoms): 158 s on 8 vCPUs (AMD EPYC).", "relaxations of a reference crystal or molecule in each functional, in our DFT code, 8 runs (1 to 36 atoms): 5 to 217 s each on 8 vCPUs (AMD EPYC, Intel Xeon).", "a search for forms and paths with the learned potential PET-OMat-S 1.0, which only proposes structures (193 atoms): 2,721 s on 8 vCPUs (AMD EPYC).", "a stretch of the search for the lowest path, which is many r²SCAN relaxations and elastic bands, in our DFT code, 2 runs (193 atoms): 679 to 1,585 s each on one H100.", "a search for forms and paths with the learned potential PET-MAD-S 1.6, which only proposes structures (193 atoms): 6,951 s on 8 vCPUs (AMD EPYC).", "r²SCAN single points at the full cutoff, on the fine mesh with a search for lower electronic states, and on the coarse mesh, in our DFT code, 4 runs (193 atoms): 31 to 38 s each on one H100.", "single points in PBEsol, RPBE, optB86b-vdW, in our DFT code (193 atoms): 27 s on one H100."]}